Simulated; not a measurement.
{"material": "amorphous Ge₃₄As₅Te₆₁", "family": "chalcogenide glasses", "design": {"Ge": 34, "As": 5, "Sb": 0, "Si": 0, "Ga": 0, "chalcogens": {"Te": 100}}, "nominal_atomic_percent": {"Ge": 34, "As": 5, "Te": 61.0}, "method": "One small cell of this glass, which a learned potential quenched from the melt. r²SCAN-D3 in the DFT code relaxed the atoms without spin, in a cell whose volume the potential had set, and HSE06 was run on the result. A gap lies between a cell's highest filled and lowest empty levels at Γ. The gap without tail states leaves about four orbitals per hundred atoms out of each band. The formation energy is from the elements' crystals, with no correction. The quench is many orders of magnitude faster than any real melt's, and the glass has no hydrogen or pores, so a deposited film may be denser or lighter. This composition may crystallise or unmix when it is really melted. In tests r²SCAN-D3 lowered the potential's resting cells by 20 to 75 meV/atom, so the potential's structures are approximate.", "check_against_measurements": "None of these values has been checked against measurements.", "atoms_in_the_cell": {"As": 4, "Ge": 27, "Te": 48}, "shows_crystalline_order": false, "formation_energy_ev_per_atom": 0.056, "r2scan_gap_ev": 0.453, "r2scan_gap_without_tail_states_ev": 0.892, "hse06_gap_ev": 0.685, "hse06_gap_without_tail_states_ev": 1.18, "relaxation": {"converged": true, "steps": 21, "energy_change_ev": -2.483, "largest_force_left_ev_per_angstrom": 0.025}, "structure_from_the_learned_potential": {"cubic_cell_side_angstrom": 13.817, "positions_angstrom": {"As": [[9.352, 13.789, 5.448], [1.88, 8.327, 0.114], [13.576, 7.367, 9.573], [9.014, 8.599, 4.407]], "Ge": [[13.047, 7.164, 0.613], [8.224, 4.647, 12.89], [5.809, 8.951, 10.609], [4.078, 11.225, 1.872], [9.035, 5.964, 6.903], [7.122, 6.912, 9.878], [8.782, 1.093, 13.574], [2.753, 7.036, 2.382], [3.382, 0.992, 7.057], [3.811, 9.952, 13.6], [11.982, 0.768, 7.53], [12.727, 7.942, 7.306], [12.791, 13.393, 4.12], [0.597, 3.773, 0.634], [3.737, 3.519, 3.971], [11.064, 10.032, 1.121], [11.038, 7.31, 3.792], [2.754, 7.981, 7.139], [6.359, 3.716, 7.087], [13.279, 10.616, 11.804], [3.006, 3.13, 0.631], [1.191, 5.299, 5.945], [5.169, 13.715, 12.791], [0.411, 11.977, 13.809], [12.544, 0.743, 11.348], [11.052, 1.923, 12.974], [3.465, 11.228, 5.434]], "Te": [[11.758, 12.55, 0.913], [10.822, 5.663, 1.698], [6.294, 4.812, 11.173], [11.351, 1.78, 5.144], [3.644, 6.448, 5.104], [11.681, 12.246, 10.519], [8.722, 13.184, 1.696], [1.76, 5.89, 8.673], [4.52, 5.099, 1.605], [5.945, 8.582, 13.242], [0.569, 5.441, 2.689], [2.008, 13.2, 8.597], [7.683, 10.695, 9.978], [5.074, 9.808, 3.781], [6.072, 6.354, 7.512], [7.477, 0.173, 11.531], [11.875, 5.837, 5.893], [12.411, 2.26, 1.378], [8.592, 9.738, 2.058], [11.495, 8.792, 12.598], [7.443, 3.0, 0.914], [8.604, 6.855, 0.405], [7.177, 10.187, 7.322], [3.709, 11.748, 11.712], [1.636, 2.596, 5.825], [0.737, 9.15, 5.902], [10.637, 9.377, 7.818], [9.788, 7.165, 9.464], [1.591, 11.705, 2.479], [0.014, 5.169, 12.301], [4.965, 13.485, 5.485], [4.37, 10.059, 7.838], [12.923, 2.384, 9.32], [1.108, 9.583, 10.029], [0.986, 0.462, 12.633], [10.819, 11.708, 4.873], [4.808, 2.411, 8.696], [13.731, 12.748, 6.762], [3.996, 2.233, 12.222], [12.807, 9.059, 2.859], [5.657, 13.41, 1.628], [8.862, 3.423, 7.678], [9.612, 13.596, 8.056], [10.525, 4.196, 11.753], [6.287, 2.932, 4.595], [7.842, 6.269, 4.319], [2.954, 1.318, 2.461], [2.579, 6.366, 12.407]]}}, "structure_relaxed_by_dft": {"cubic_cell_side_angstrom": 13.817, "positions_angstrom": {"As": [[9.44, 13.39, 5.371], [2.099, 8.241, 0.366], [13.653, 7.05, 9.418], [8.995, 8.255, 4.543]], "Ge": [[13.096, 7.274, 0.64], [8.137, 4.856, 12.962], [5.791, 8.974, 10.545], [4.209, 11.185, 1.945], [8.932, 6.04, 6.671], [7.194, 7.014, 9.788], [8.661, 1.051, 13.536], [2.859, 6.66, 2.259], [3.201, 1.213, 6.768], [4.124, 9.77, 13.736], [11.898, 0.485, 7.617], [12.69, 7.921, 7.307], [12.996, 13.112, 4.174], [0.625, 3.655, 0.337], [3.611, 3.736, 3.778], [11.221, 10.184, 1.43], [11.083, 7.261, 3.795], [2.892, 8.403, 7.955], [6.32, 3.826, 7.041], [13.326, 10.835, 11.812], [3.12, 3.068, 0.395], [1.3, 5.62, 5.887], [5.095, 13.6, 12.755], [0.394, 12.147, 0.141], [12.41, 0.79, 11.378], [10.937, 1.96, 12.986], [3.306, 11.423, 5.374]], "Te": [[11.847, 12.804, 1.391], [10.857, 5.824, 1.557], [6.366, 4.884, 11.085], [11.371, 1.43, 5.133], [3.753, 6.449, 4.846], [11.269, 12.365, 10.922], [8.461, 13.031, 1.517], [1.761, 5.479, 8.589], [4.717, 5.009, 1.347], [6.579, 9.139, 13.108], [0.625, 5.258, 2.517], [2.004, 13.465, 8.517], [7.664, 10.704, 9.825], [5.162, 9.966, 3.995], [6.098, 6.476, 7.404], [7.408, 13.761, 11.499], [11.813, 5.785, 5.902], [12.302, 2.355, 1.36], [8.759, 9.843, 2.469], [11.515, 9.065, 12.814], [7.558, 3.058, 0.958], [8.5, 7.115, 0.43], [6.904, 10.066, 7.25], [3.454, 11.582, 11.973], [1.432, 2.724, 5.551], [0.955, 8.829, 5.971], [10.608, 9.311, 8.206], [9.886, 6.963, 9.57], [1.728, 11.678, 2.561], [13.666, 5.313, 12.212], [4.822, 13.646, 5.258], [4.24, 10.889, 7.902], [12.757, 2.298, 9.239], [1.251, 9.249, 9.941], [0.91, 0.528, 12.509], [11.159, 11.374, 5.195], [4.571, 2.598, 8.513], [13.619, 12.34, 7.137], [4.207, 2.151, 12.059], [12.993, 8.976, 3.012], [5.502, 13.612, 1.623], [8.84, 3.472, 7.481], [9.464, 13.435, 8.008], [10.397, 4.199, 11.785], [6.118, 3.078, 4.576], [7.963, 5.873, 4.042], [2.81, 1.274, 2.189], [2.506, 6.321, 12.416]]}}, "run_times": ["a learned potential's quench at 0.5 K/ps in LAMMPS, 4 melts to a run, 4 runs (400 atoms): 5,965 to 6,029 s each on 4 vCPUs (AMD EPYC).", "a learned potential's quench of 6 small cells in LAMMPS (80 atoms): 280 s on 4 vCPUs (AMD EPYC).", "r²SCAN-D3 relaxation, 6 runs (79 to 80 atoms): 212 to 357 s each on 16 vCPUs (AMD EPYC, Intel Xeon).", "r²SCAN-D3 single point, 6 runs (79 to 80 atoms): 10 to 18 s each on 16 vCPUs (AMD EPYC).", "HSE06 single point, 6 runs (79 to 80 atoms): 38 to 54 s each on 16 vCPUs (AMD EPYC, Intel Xeon)."]}